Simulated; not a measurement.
{"formula": "Rb3PCl6", "space_group": "P2_1/c", "property": "orbital make-up of the electronic states", "method": {"name": "r²SCAN+rVV10, with Löwdin's projections of the states", "program": "our DFT code", "known_error": "In our tests on 61 crystals, our DFT code and VASP agreed within 0.05 eV on a centre and 1 point on a share nine times in ten, but another choice of orbitals often changes a share by 10 to 60% of itself, and typically moves a centre by 0.1 eV, or by 0.3 for an early metal's d and 0.7 for a metal's p."}, "notes": ["Our DFT code projects the states on free atoms' orbitals, made orthogonal by Löwdin's method, and our own script averages over energy, so counts and shares are approximate.", "A shell's centre is the mean energy of the middle 80% of its filled states, over all its element's atoms, and its marks are the means around their 10% and 90% points. Its count includes its share of the bonds, so a formally empty shell has one too.", "Energies are from the valence-band top, and states are counted down to −17 eV. A shell may have gaps between its marks, so its centre is a mean and needn't be a level. Weight in a distant band can pull a mark far out, and the centre too.", "The shares of the highest filled and the lowest empty state are means over any states that are degenerate with them. Those within 0.3 eV can differ, since a flatter band nearby can outweigh that state.", "The rest of the states lies in shells that aren't named, such as most elements' outer s, or in no orbital, as between the atoms. Most metals' empty p shells aren't projected on, so their neighbours' counts and shares take in part of that weight.", "These states are calculated without spin–orbit coupling, which would split Rb 4p.", "The remaining notes are on the crystal's structure and ground state.", "The gap of a halide in r²SCAN+rVV10 is typically 25 to 35% too narrow, by our tests."], "values": {"filled_shells": {"Rb 4p": {"electrons_per_atom": 6.0, "centre_eV": -9.67, "lower_mark_eV": -9.8, "upper_mark_eV": -9.5}, "P 3p": {"electrons_per_atom": 2.3, "centre_eV": null, "lower_mark_eV": null, "upper_mark_eV": -4.5}, "Cl 3p": {"electrons_per_atom": 5.5, "centre_eV": -2.2, "lower_mark_eV": -4.2, "upper_mark_eV": -1.2}}, "shares_within_0.3_eV_of_the_valence_band_top_percent": {"Cl 3p": 72, "the rest": 28}, "shares_within_0.3_eV_of_the_conduction_band_bottom_percent": {"P 3p": 54, "Cl 3p": 29, "the rest": 18}, "shares_of_the_highest_filled_state_percent": {"Cl 3p": 73, "the rest": 27}, "shares_of_the_lowest_empty_state_percent": {"P 3p": 52, "Cl 3p": 24, "the rest": 24}}, "structure": {"cell": {"a": 7.29, "b": 7.851, "c": 12.922, "beta": 124.41}, "sites": [["Rb", "2a", 0, 0, 0], ["Rb", "4e", 0.2809, 0.0772, 0.7534], ["P", "2d", 0.5, 0, 0.5], ["Cl", "4e", 0.1876, 0.0272, 0.284], ["Cl", "4e", 0.2677, 0.6607, 0.0447], ["Cl", "4e", 0.3973, 0.2335, 0.0519]], "relaxed_in": "r²SCAN+rVV10", "starting_structure": "a guess, made by putting other elements into a known structure and scaling its cell"}, "ground_state": {"method": "r²SCAN+rVV10", "program": "our DFT code", "energy_above_hull_meV_per_atom": 75, "magnetic_order": "none"}, "notes_on_the_results": {"notes": ["Part of P 3p lies far down, among the s bands, which pull its lower mark down to −14.7 eV, and can pull its centre too, which comes out at −5.68 eV, so neither is given as a value.", "The highest energy at which Rb 4p holds most of the states is −9.56 eV, and the next band begins 0.05 eV above that."]}, "run_times": {"this_property": ["Our DFT code, r²SCAN+rVV10 single point with density of states (20 atoms, 48 k-points, 336-point k-mesh for the density of states): 66 s on 16 vCPUs (Intel Xeon)."]}}